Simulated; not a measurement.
{"material": "C2/c CaAl₄O₇(100) on C2/c CaGa₄O₇(100)", "family": "junctions of semiconductors and insulators", "design": {"substrate": "CaGa4O7", "film": "CaAl4O7", "fit": 1}, "method": "One abrupt interface between two stoichiometric slabs in vacuum, at 0 K, with the film strained to the substrate. Indices are on the axes of each space group's standard setting. Each crystal was relaxed beforehand in r²SCAN+rVV10 in VASP. The learned potential PET-MAD ranked its faces and endings, and with D3 chose the arrangement, and but for magnetic metals and some other magnets set the film's thinning and inner displacements and each slab's far face, which DFT holds as they are. r²SCAN+rVV10 in our DFT code (PAW, 480 eV, dipole correction) relaxed up to 6 Å on each side of the interface, and the same atoms of each slab alone, for up to three pairs of endings. The values are those of the pair with the highest work of separation less the cost of its two cuts, which is the potential's less what the bare slabs gain in DFT. Band edges are those of the unstrained bulk crystals in HSE06, plus any spin–orbit shift from r²SCAN in VASP, lined up by the atoms' potentials in each slab's middle, and followed to the interface along any field there.", "check_against_measurements": {"summary": "The valence offsets were compared with published measurements on 103 pairs, whatever face was measured, and the conduction offsets on 40, many of them derived from measured gaps. They were 0.91 and 0.93 eV off (root mean square). Half of the valence offsets were within 0.38 eV, but 19 missed by over 1 eV, and the worst by 3.9 eV. Sorted afterwards, those with a face that is said to be made neutral by a partly filled plane, or with a warning of a field, did no better than predicting no change, and those with a gap of over 6 eV were about 1.2 eV off. The work and the dipole are unchecked. About a fifth of the library was added after this comparison: most of its magnets, ordered alloys and semimetals, every crystal of over 24 atoms, and those with Pr, Nd or a noble gas.", "properties": {"valence offset": {"bar": "missed, with a mean error in a change of 0.92 eV, against a bar of 0.35 and 1.76 for predicting no change", "least_change_taken_as_resolved": "0.95 eV"}, "conduction offset": {"bar": "missed, with a mean error in a change of 0.70 eV, against a bar of 0.35 and 1.42 for predicting no change", "least_change_taken_as_resolved": "0.95 eV"}}}, "warnings": ["Nothing tests how far the two crystals would react in time, or whether this interface could be grown. Other faces, endings or oxygen contents can give very different values."], "caution": "Some of these results are doubtful; see the notes after them.", "substrate": {"formula": "CaGa4O7", "space_group": "C2/c", "lattice_lengths_A": [13.099, 9.117, 5.619], "face": "(100)", "cells_in_the_ending": 1, "outer_planes_before_relaxing": "CaO, Ga₂O₄ at 1.5 Å, Ga₂ at 2.0 Å, O₂ at 2.4 Å (the cut goes through a plane of Ca₂O₂, and leaves it partly filled, with CaO)", "on_the_relaxed_bare_face": "each element's outermost atom lies at a depth of 0.0 Å for O, 0.5 Å for Ca and 1.1 Å for Ga", "hse06_gap_eV": 4.48, "r2scan_rvv10_gap_without_spin_orbit_coupling_eV": 3.27, "spin_orbit_coupling_included": true, "bare_ionisation_energy_eV": 7.33, "bare_electron_affinity_eV": 2.84}, "film": {"formula": "CaAl4O7", "space_group": "C2/c", "lattice_lengths_A": [12.825, 8.862, 5.441], "face": "(100)", "cells_in_the_ending": 1, "outer_planes_before_relaxing": "CaO, Al₂O₄ at 1.4 Å, Al₂ at 2.0 Å, O₂ at 2.4 Å (the cut goes through a plane of Ca₂O₂, and leaves it partly filled, with CaO)", "on_the_relaxed_bare_face": "each element's outermost atom lies at a depth of 0.0 Å for O, 0.5 Å for Ca and 1.0 Å for Al", "note": "The lattice lengths are the unstrained crystal's, and the bare levels the strained film's.", "hse06_gap_eV": 5.88, "r2scan_rvv10_gap_without_spin_orbit_coupling_eV": 4.73, "spin_orbit_coupling_included": false, "bare_ionisation_energy_eV": 7.44, "bare_electron_affinity_eV": 1.56}, "fit": "1 cell of CaAl₄O₇(100) on 1 of CaGa₄O₇(100), with [001] along [001], in 51.2 Å² and 144 atoms; the film is strained by +3.3% and +2.9% in the plane and −2.1% along its normal", "values": {"valence_offset_eV": -0.22, "conduction_offset_eV": 1.18, "work_of_separation_J_per_m2": 2.53, "shortest_distance_across_A": 1.76, "interface_dipole_eV": -0.1, "alignment": "straddling (type I), with the lower conduction edge in CaGa₄O₇ and the higher valence edge in CaGa₄O₇"}, "standard_errors": {}, "definitions": {"valence_offset_eV": "The film's valence edge less the substrate's.", "conduction_offset_eV": "The film's conduction edge less the substrate's.", "work_of_separation_J_per_m2": "The energy to part the interface into two relaxed slabs, with the film still strained.", "shortest_distance_across_A": "The shortest distance between an atom of the substrate and one of the film.", "interface_dipole_eV": "How far joining raises the film's levels against the substrate's, from where a common vacuum level puts them."}, "search": ["the learned potential PET-MAD, with D3's dispersion, relaxed 64 placings of 3 pairs of endings, and has a work of separation of 2.56 J/m² for this one", "CaGa₄O₇ ends, before relaxing and in one cell of its face, in CaO, Ga₂O₄ at 1.5 Å, Ga₂ at 2.0 Å, O₂ at 2.4 Å (the cut goes through a plane of Ca₂O₂, and leaves it partly filled, with CaO)", "CaAl₄O₇ ends, before relaxing and in one cell of its face, in CaO, Al₂O₄ at 1.4 Å, Al₂ at 2.0 Å, O₂ at 2.4 Å (the cut goes through a plane of Ca₂O₂, and leaves it partly filled, with CaO)"], "other_endings": ["in the same DFT with CaGa₄O₇ ending in O₂, Ga₂ at 0.4 Å, Ga₂O₄ at 1.0 Å, Ca₂O₂ at 2.4 Å, which ranks 0.77 J/m² behind: valence offset −0.71 eV, conduction offset +0.69 eV, dipole −1.54 eV and work of separation 1.91 J/m², with a bare ionisation energy of 8.28 eV for CaGa₄O₇ and Al–O nearest across (its joined cell's furthest atom, of Ca, moved 1.19 Å; less sure, for a field in a slab)", "in the same DFT with CaGa₄O₇ ending in Ca₂O₂, Ga₂O₄ at 1.5 Å, Ga₂ at 2.0 Å, O₂ at 2.4 Å, which ranks 1.52 J/m² behind: valence offset −0.88 eV, conduction offset +0.51 eV, dipole +0.33 eV and work of separation 1.20 J/m², with a bare ionisation energy of 6.23 eV for CaGa₄O₇ and Ca–O nearest across (its joined cell's furthest atom, of Ca, moved 1.00 Å)"], "bonding": "shortest distance across 1.76 Å (Al–O, the film's atom first); contacts within 1.17 times their covalent radii and 0.7 Å of both atoms' shortest: Al–O 2.0 per nm² at 1.76 Å, O–Ga 2.0 per nm² at 1.84 Å, Ca–O 3.9 per nm² at 2.30–2.31 Å, O–Ca 3.9 per nm² at 2.40–2.42 Å", "structure": {"cell_A": [[5.619, 0.0, 0.0], [0.0, 9.117, 0.0], [0.0, 0.0, 50.4]], "symbols": "Ca O O O O O Ga Ga Ga Ga O O O O Ga Ga Ga Ga O O O O Ca Ca O O O O O O Ga Ga Ga Ga O O O O Ga Ga Ga Ga O O O O Ca Ca O O O O O O Ga Ga Ga Ga O O O O Ga Ga Ga Ga O O O O Ca O Ca O O O O O Al Al Al Al O O O O Al Al Al Al O O O O Ca Ca O O O O O O Al Al Al Al O O O O Al Al Al Al O O O O Ca Ca O O O O O O Al Al Al Al O O O O Al Al Al Al O O O O Ca O", "substrate_atoms": 72, "positions_from_the_learned_potential_A": [[4.75, 6.83, 7.69], [3.83, 8.9, 7.13], [2.94, 7.11, 8.98], [0.18, 2.35, 8.02], [0.65, 5.31, 8.19], [3.68, 4.71, 7.87], [2.46, 8.76, 8.43], [4.89, 0.86, 8.22], [2.32, 5.39, 8.83], [5.14, 3.9, 8.6], [0.6, 8.67, 8.89], [3.37, 1.0, 9.34], [2.07, 4.84, 10.58], [4.9, 3.96, 10.52], [0.66, 8.32, 10.87], [3.47, 0.79, 11.17], [0.45, 5.08, 11.46], [3.32, 3.91, 11.53], [2.34, 8.52, 11.59], [5.23, 0.53, 11.58], [5.46, 6.79, 11.42], [2.79, 2.26, 11.95], [0.85, 1.87, 13.03], [3.66, 7.24, 13.03], [0.85, 4.22, 13.03], [3.66, 4.9, 13.03], [4.7, 2.28, 14.47], [1.89, 6.84, 14.47], [2.12, 0.6, 14.48], [4.93, 8.52, 14.48], [4.11, 3.99, 14.56], [1.3, 5.13, 14.56], [3.84, 0.78, 15.06], [1.03, 8.33, 15.06], [2.46, 3.98, 15.47], [5.26, 5.14, 15.47], [3.73, 0.58, 16.93], [0.93, 8.54, 16.93], [2.35, 3.78, 17.34], [5.16, 5.34, 17.34], [2.08, 0.57, 17.83], [4.89, 8.54, 17.83], [4.07, 3.96, 17.92], [1.26, 5.16, 17.92], [1.49, 2.28, 17.92], [4.3, 6.84, 17.92], [2.53, 6.43, 19.36], [5.34, 2.69, 19.36], [2.53, 8.78, 19.36], [5.34, 0.34, 19.36], [0.75, 6.84, 20.8], [3.56, 2.28, 20.8], [3.8, 5.16, 20.81], [0.99, 3.96, 20.81], [0.16, 8.54, 20.89], [2.97, 0.58, 20.89], [5.52, 5.34, 21.39], [2.71, 3.78, 21.39], [4.13, 8.54, 21.78], [1.32, 0.57, 21.79], [5.42, 5.13, 23.25], [2.61, 3.99, 23.25], [4.04, 8.34, 23.65], [1.23, 0.78, 23.65], [3.77, 5.14, 24.16], [0.96, 3.98, 24.16], [0.16, 8.5, 24.2], [2.96, 0.62, 24.2], [3.18, 6.84, 24.24], [0.37, 2.28, 24.24], [1.42, 7.27, 25.69], [1.48, 4.87, 25.68], [1.42, 2.42, 42.69], [2.3, 0.36, 43.27], [5.53, 4.03, 42.32], [2.52, 4.47, 42.48], [3.47, 2.12, 41.68], [0.68, 6.85, 42.43], [3.69, 0.46, 42.06], [1.31, 8.39, 42.24], [3.92, 3.81, 41.72], [1.09, 5.28, 41.9], [5.53, 0.37, 41.62], [2.79, 8.33, 41.18], [4.07, 4.33, 40.03], [1.26, 5.12, 40.06], [5.54, 0.81, 39.74], [2.74, 8.32, 39.45], [0.05, 4.09, 39.21], [2.81, 5.18, 39.12], [0.53, 2.4, 39.33], [3.28, 6.81, 38.8], [3.96, 0.43, 39.06], [1.1, 8.79, 39.05], [5.22, 7.34, 37.68], [2.41, 1.78, 37.69], [5.22, 4.86, 37.69], [2.41, 4.26, 37.69], [3.72, 8.68, 36.32], [0.91, 0.44, 36.32], [1.44, 6.79, 36.27], [4.25, 2.33, 36.27], [1.92, 5.12, 36.22], [4.73, 4.01, 36.22], [2.08, 8.34, 35.76], [4.89, 0.78, 35.76], [3.53, 5.05, 35.37], [0.72, 4.08, 35.37], [2.19, 8.64, 33.99], [5.0, 0.49, 33.99], [3.64, 5.34, 33.6], [0.83, 3.78, 33.6], [3.8, 8.57, 33.14], [0.99, 0.56, 33.14], [4.28, 6.89, 33.09], [1.47, 2.23, 33.1], [2.0, 5.0, 33.04], [4.81, 4.13, 33.04], [3.32, 2.78, 31.67], [0.51, 6.34, 31.68], [3.32, 0.31, 31.67], [0.51, 8.82, 31.67], [1.82, 4.13, 30.33], [4.62, 4.99, 30.33], [5.17, 2.23, 30.27], [2.36, 6.89, 30.27], [0.01, 0.55, 30.21], [2.81, 8.58, 30.21], [0.18, 3.78, 29.77], [2.99, 5.34, 29.77], [1.6, 0.47, 29.34], [4.41, 8.66, 29.34], [0.28, 4.1, 28.01], [3.09, 5.02, 28.01], [1.7, 0.77, 27.56], [4.51, 8.35, 27.56], [1.88, 4.0, 27.15], [4.69, 5.12, 27.15], [2.34, 2.33, 27.08], [5.14, 6.79, 27.08], [0.06, 0.44, 27.0], [2.87, 8.68, 27.0], [4.23, 1.85, 25.69], [4.28, 4.25, 25.68]], "relaxed_positions_A": [[4.75, 6.83, 7.69], [3.83, 8.9, 7.13], [2.94, 7.11, 8.98], [0.18, 2.35, 8.02], [0.65, 5.31, 8.19], [3.68, 4.71, 7.87], [2.46, 8.76, 8.43], [4.89, 0.86, 8.22], [2.32, 5.39, 8.83], [5.14, 3.9, 8.6], [0.6, 8.67, 8.89], [3.37, 1.0, 9.34], [2.07, 4.84, 10.58], [4.9, 3.96, 10.52], [0.66, 8.32, 10.87], [3.47, 0.79, 11.17], [0.45, 5.08, 11.46], [3.32, 3.91, 11.53], [2.34, 8.52, 11.59], [5.23, 0.53, 11.58], [5.46, 6.79, 11.42], [2.79, 2.26, 11.95], [0.85, 1.87, 13.03], [3.66, 7.24, 13.03], [0.85, 4.22, 13.03], [3.66, 4.9, 13.03], [4.7, 2.28, 14.47], [1.89, 6.84, 14.47], [2.12, 0.6, 14.48], [4.93, 8.52, 14.48], [4.11, 3.99, 14.56], [1.3, 5.13, 14.56], [3.84, 0.78, 15.06], [1.03, 8.33, 15.06], [2.46, 3.98, 15.47], [5.26, 5.14, 15.47], [3.73, 0.58, 16.93], [0.93, 8.54, 16.93], [2.35, 3.78, 17.34], [5.16, 5.34, 17.34], [2.08, 0.57, 17.83], [4.89, 8.54, 17.83], [4.07, 3.96, 17.92], [1.26, 5.16, 17.92], [1.49, 2.28, 17.92], [4.3, 6.84, 17.92], [2.53, 6.43, 19.36], [5.34, 2.69, 19.36], [2.53, 8.78, 19.36], [5.34, 0.34, 19.36], [0.75, 6.84, 20.8], [3.56, 2.28, 20.8], [3.8, 5.16, 20.81], [0.99, 3.96, 20.81], [0.17, 8.54, 20.89], [2.98, 0.58, 20.89], [5.53, 5.34, 21.39], [2.72, 3.78, 21.39], [4.13, 8.54, 21.78], [1.32, 0.58, 21.78], [5.42, 5.13, 23.25], [2.61, 3.99, 23.25], [4.03, 8.34, 23.64], [1.22, 0.78, 23.64], [3.77, 5.13, 24.16], [0.96, 3.99, 24.16], [0.15, 8.5, 24.2], [2.96, 0.62, 24.2], [3.18, 6.84, 24.24], [0.37, 2.28, 24.24], [1.42, 7.26, 25.68], [1.48, 4.88, 25.67], [1.42, 2.42, 42.68], [2.29, 0.36, 43.26], [5.52, 4.03, 42.31], [2.51, 4.47, 42.48], [3.46, 2.12, 41.67], [0.67, 6.85, 42.42], [3.68, 0.46, 42.06], [1.31, 8.39, 42.23], [3.91, 3.81, 41.71], [1.08, 5.28, 41.89], [5.52, 0.37, 41.61], [2.78, 8.33, 41.18], [4.07, 4.33, 40.02], [1.25, 5.12, 40.05], [5.53, 0.8, 39.73], [2.73, 8.32, 39.44], [0.04, 4.09, 39.2], [2.81, 5.18, 39.11], [0.52, 2.4, 39.33], [3.27, 6.81, 38.8], [3.95, 0.43, 39.05], [1.09, 8.79, 39.04], [5.21, 7.34, 37.68], [2.4, 1.78, 37.68], [5.21, 4.86, 37.68], [2.4, 4.26, 37.68], [3.71, 8.68, 36.31], [0.9, 0.44, 36.31], [1.43, 6.79, 36.26], [4.24, 2.33, 36.26], [1.91, 5.12, 36.22], [4.72, 4.01, 36.22], [2.07, 8.34, 35.75], [4.88, 0.78, 35.75], [3.52, 5.04, 35.36], [0.71, 4.08, 35.36], [2.18, 8.64, 33.98], [4.99, 0.49, 33.98], [3.63, 5.34, 33.59], [0.82, 3.78, 33.59], [3.79, 8.57, 33.13], [0.98, 0.56, 33.13], [4.27, 6.89, 33.08], [1.46, 2.23, 33.09], [1.99, 5.0, 33.03], [4.8, 4.12, 33.03], [3.31, 2.78, 31.67], [0.5, 6.34, 31.67], [3.31, 0.3, 31.67], [0.5, 8.82, 31.67], [1.81, 4.13, 30.32], [4.62, 4.99, 30.32], [5.15, 2.23, 30.26], [2.34, 6.9, 30.26], [0.0, 0.54, 30.2], [2.81, 8.58, 30.2], [0.17, 3.78, 29.77], [2.98, 5.34, 29.77], [1.6, 0.47, 29.33], [4.41, 8.66, 29.33], [0.28, 4.1, 28.0], [3.09, 5.02, 28.0], [1.7, 0.77, 27.56], [4.51, 8.35, 27.56], [1.88, 4.0, 27.15], [4.68, 5.12, 27.15], [2.34, 2.33, 27.08], [5.15, 6.79, 27.08], [0.06, 0.44, 26.99], [2.87, 8.68, 26.99], [4.23, 1.86, 25.68], [4.29, 4.24, 25.68]], "largest_force_eV_per_A": 0.013}, "notes_on_the_results": {"warnings": ["CaGa₄O₇'s bare levels, and so the dipole, are those of its partly filled plane, and may be far from a real surface's. So may the line-up, where the crystals hardly bond.", "In the slab of CaAl₄O₇, the elements' potentials have shifted from the bulk's by amounts that differ by 0.66 eV, and their mean places its edges.", "CaAl₄O₇'s bare levels, and so the dipole, are those of its partly filled plane, and may be far from a real surface's. So may the line-up, where the crystals hardly bond."]}, "run_times": ["structure search with the learned potential PET-MAD and D3 (144 atoms): 541 s on 16 vCPUs (Intel Xeon).", "r²SCAN+rVV10 potentials and edges of a bulk crystal in our DFT code, 2 runs (24 atoms): 5 to 10 s each on 16 vCPUs (AMD EPYC).", "HSE06 band edges of a bulk crystal in our DFT code (24 atoms): 11 s on 60 vCPUs (AMD EPYC).", "HSE06 band edges of a bulk crystal in our DFT code (24 atoms): 12 s on 16 vCPUs (AMD EPYC).", "r²SCAN+rVV10 relaxation of a slab in our DFT code, 7 runs (72 to 144 atoms): 43 to 384 s each on 16 vCPUs (AMD EPYC, Intel Xeon).", "r²SCAN+rVV10 single point of a slab in our DFT code, 7 runs (72 to 144 atoms): 18 to 99 s each on 16 vCPUs (AMD EPYC)."]}